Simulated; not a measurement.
{"series": "Thermal ALD from Co2(CO)8 and SiHCl3 and then H2", "what_changes": "the film or its face", "about": "These values are gathered from the members' own records, and the series may have further members that aren't given here. A pair of members is compared in the methods that have both. The methods disagree on it if two put it in opposite orders, each by more than any stated margin, and it's otherwise too close to tell if one is within that margin. Signs are counted likewise. A percentage is null where the mean size is within the margin. Agreement between methods doesn't show that they're right.", "quantities": [{"quantity": "the lowest temperature at which the precursor by itself goes on depositing its metal, or a carbide, nitride, oxide or phosphide of it, in K", "methods_and_checks": ["Our own mean-field simulations of thermal ALD on one face of the film, every 25 °C from 50 to 650 °C, with rate constants from plane-wave DFT: rev-vdW-DF2's structures and vibrations, and each functional's single points. Doses are 10 Pa of the precursor for 2 s and 100 Pa of each co-reactant for 10 s. optB88-vdW is close kin to rev-vdW-DF2, and RPBE has no dispersion, which can give a molecule a false barrier to landing. The model has only the film's own surface and buries free carbon only where a quantity says so, so it can miss the decomposition that ends a real window. It assumes that by-products never return, so that an uphill cycle can run, that a dose of Si or B limits itself, and that just one layer of a compound film can react in a cycle, and mixes freely. It also assumes that H and a co-reactant's own species don't crowd the precursor's, though in DFT's layers they do. Many windows rest on that, so a note gives rev-vdW-DF2's value with shared crowding where it differs. Each cycle has its own list of steps, whose choice can change a carbon-bearing precursor's growth hundreds of times, and decide whether there is any. A full layer can jam, since a step's products need their whole size in it, which can give a false lack of growth. Growth can be very sensitive to those sizes: making one residue 7% smaller cut one cycle's a hundredfold, and giving fragments that differ only in H their own sizes, in place of one, moved some onsets by over 200 K, in several functionals alike. Growth counts as the film's where it's near its composition, the precursor doesn't go on depositing with its residues, and no one foreign solid stays favoured, with over one atom a nm² of its foreign elements on the face, through all the doses (in unlimited growth, the precursor's) of the last cycle, or of most of the last ones where they swing. One usually is after some dose, so a real film may be impure. Growth doesn't count as self-limited where a longer dose of the precursor, or of a co-reactant with Al or Zn, was found to raise the deposit steeply, to several layers. All four functionals put every checked deposition from a halide, a carbonyl or RuO4 too far uphill, by about half of its enthalpy's mean size, so a lack of growth, or etching, may be false even where they agree. This model missed our pass mark against published processes (70% of each outcome right, and temperatures within 50 K, better than guessing their median and 75% in order). So did an earlier version, whose cases guided its changes. It ran at its own doses, on flat faces, and is fitted to no case, but wasn't built blind to any. Growth counted, self-limited or not, at any temperature that the paper tried, unless one foreign solid stayed favoured. The figures are rev-vdW-DF2's. Its new cases are too few for a pass. Of 6 processes that grew the metal, it grew it in 3, but all of those are just old cases with one more dose. In 6 that grew an oxide or a nitride, it grew no metal, but nothing else either. For 7 precursors, its temperatures of decomposition were a mean 219 K from the published ones (42% of the absolute temperature; +162 K with its sign), or 120 K (23%; +40 K) if their carbon can become graphite, against 85 K for guessing their median. Many of the published ones are only upper bounds, and one is disputed. On the old cases, which are no test of the changes, it grew the metal in 19 of the 24 that did (RPBE in 4, and rev-vdW-DF2 in 2 if every adsorbate crowds every other), and wrongly in 3 of the 11 that didn't. It was off by 78 K (16%; +58 K) in 18 lowest reported temperatures of growth, against 47 K for guessing, and by 267 K (50%; +255 K) in 8 of decomposition, or 126 K (24%; +37 K) with graphite, against 86 K. Temperatures outside 50 to 650 °C count as those ends, and without graphite 9 of the 15 precursors didn't decompose below 650 °C. Most of the processes that grew the metal burn the ligands of Ru, Rh or Ir, and none confirms the model's growth from a chloride, or of a silicide or an aluminide. The model also missed our pass mark on published processes for Co, Cu, Ni, Pt, W and four nitrides, with no silicide or aluminide among them. They were listed beforehand, but the model was then changed after runs on closely related cycles, and a few weren't calculated. In rev-vdW-DF2 it grew the metal in 13 of 15 that did (7 if every adsorbate crowds every other, and 4 in RPBE), though two of those were only a Cu precursor's own decomposition. The count stayed at 13 until more of nitrogen's steps were added, which made it 14, but that came after these results had been seen, so the gain is no test. It grew the metal in just 2 of 12 more that had been set aside as poorer tests. It grew a conducting nitride in 2 of 10 that did, and only from 450 °C. Of 28 that gave an oxide, another nitride or nothing, it wrongly grew the conductor in 11 (4 with that crowding), and nothing in 14. With O₂ or O₃ as the only co-reactant, all 12 processes of Co, Cu, Ni and W really gave oxides, but it gave the metal in 7. It was off by a mean 122 K (23% of the absolute temperature; +89 K with its sign) in 11 lowest reported temperatures of growth, most of all on the nitrides, against 79 K for guessing their median. In 11 temperatures of decomposition, many only bounds and none on Cu or Ni, it was off by 264 K (51%; +264 K), or 135 K (26%; +84 K) with graphite, against 66 K. Those figures count as 650 °C the 2 that didn't grow below that, and the 7 that didn't decompose (1 with graphite)."], "members": [{"member": "CoSi(100)", "note": "Perhaps lower in RPBE. Any metal from the precursor by itself grows at this compound face's rates, though it would soon cover the face, so such growth may be false. The precursor's carbon has no sink in the model's main runs, so any that stays shuts the face, and limits the growth by assumption. A lack of deposition by the precursor alone, or a window's upper end, is therefore no sign that it's stable. In the other limit, if its carbon can also become graphite with no barrier, which may be too easy, the precursor alone first goes on depositing at 125 °C in rev-vdW-DF2. Only bare C atoms and chains become graphite, so any other fragments can jam the face, and delay that by over 100 K.", "rev-vdW-DF2": 398.0, "r²SCAN+rVV10": 398.0, "optB88-vdW": 398.0, "RPBE": 323.0}, {"member": "CoSi₂(110)", "note": "With shared crowding, 473 K. Any metal from the precursor by itself grows at this compound face's rates, though it would soon cover the face, so such growth may be false. The precursor's carbon has no sink in the model's main runs, so any that stays shuts the face, and limits the growth by assumption. A lack of deposition by the precursor alone, or a window's upper end, is therefore no sign that it's stable. In the other limit, if its carbon can also become graphite with no barrier, which may be too easy, the precursor alone first goes on depositing at 225 °C in rev-vdW-DF2. Only bare C atoms and chains become graphite, so any other fragments can jam the face, and delay that by over 100 K.", "rev-vdW-DF2": 498.0, "r²SCAN+rVV10": 448.0, "optB88-vdW": 448.0, "RPBE": 648.0}, {"member": "CoSi₂(111)", "note": "Any metal from the precursor by itself grows at this compound face's rates, though it would soon cover the face, so such growth may be false. The precursor's carbon has no sink in the model's main runs, so any that stays shuts the face, and limits the growth by assumption. A lack of deposition by the precursor alone, or a window's upper end, is therefore no sign that it's stable. In the other limit, if its carbon can also become graphite with no barrier, which may be too easy, the precursor alone first goes on depositing at 275 °C in rev-vdW-DF2. Only bare C atoms and chains become graphite, so any other fragments can jam the face, and delay that by over 100 K.", "rev-vdW-DF2": 548.0, "r²SCAN+rVV10": 473.0, "optB88-vdW": 548.0, "RPBE": 548.0}], "agreement": {"margin": 25.0, "all methods but RPBE": {"on_each_member's_sign": {"agree": 3, "disagree": 0}, "on_each_pair's_order": {"agree": 2, "disagree": 0, "too_close_to_tell": 1}}, "all methods": {"on_each_member's_sign": {"agree": 3, "disagree": 0}, "on_each_pair's_order": {"agree": 2, "disagree": 1}}, "r²SCAN+rVV10 against rev-vdW-DF2": {"on_each_member's_sign": {"agree": 3, "disagree": 0}, "on_each_pair's_order": {"agree": 2, "disagree": 0, "too_close_to_tell": 1}, "mean_difference": -41.7, "mean_absolute_difference_as_percent_of_the_mean_size": 8.7, "mean_absolute_difference_in_changes_between_members_as_percent_of_their_mean_size": 50.0}, "optB88-vdW against rev-vdW-DF2": {"on_each_member's_sign": {"agree": 3, "disagree": 0}, "on_each_pair's_order": {"agree": 3, "disagree": 0}, "mean_difference": -16.7, "mean_absolute_difference_as_percent_of_the_mean_size": 3.5, "mean_absolute_difference_in_changes_between_members_as_percent_of_their_mean_size": 33.3}, "RPBE against rev-vdW-DF2": {"on_each_member's_sign": {"agree": 3, "disagree": 0}, "on_each_pair's_order": {"agree": 2, "disagree": 1}, "mean_difference": 25.0, "mean_absolute_difference_as_percent_of_the_mean_size": 15.6, "mean_absolute_difference_in_changes_between_members_as_percent_of_their_mean_size": 150.0}}}, {"quantity": "the lowest temperature at which the precursor by itself goes on depositing if its carbon can also become graphite with no barrier, in K", "methods_and_checks": ["Our own mean-field simulations of thermal ALD on one face of the film, every 25 °C from 50 to 650 °C, with rate constants from plane-wave DFT: rev-vdW-DF2's structures and vibrations, and each functional's single points. Doses are 10 Pa of the precursor for 2 s and 100 Pa of each co-reactant for 10 s. optB88-vdW is close kin to rev-vdW-DF2, and RPBE has no dispersion, which can give a molecule a false barrier to landing. The model has only the film's own surface and buries free carbon only where a quantity says so, so it can miss the decomposition that ends a real window. It assumes that by-products never return, so that an uphill cycle can run, that a dose of Si or B limits itself, and that just one layer of a compound film can react in a cycle, and mixes freely. It also assumes that H and a co-reactant's own species don't crowd the precursor's, though in DFT's layers they do. Many windows rest on that, so a note gives rev-vdW-DF2's value with shared crowding where it differs. Each cycle has its own list of steps, whose choice can change a carbon-bearing precursor's growth hundreds of times, and decide whether there is any. A full layer can jam, since a step's products need their whole size in it, which can give a false lack of growth. Growth can be very sensitive to those sizes: making one residue 7% smaller cut one cycle's a hundredfold, and giving fragments that differ only in H their own sizes, in place of one, moved some onsets by over 200 K, in several functionals alike. Growth counts as the film's where it's near its composition, the precursor doesn't go on depositing with its residues, and no one foreign solid stays favoured, with over one atom a nm² of its foreign elements on the face, through all the doses (in unlimited growth, the precursor's) of the last cycle, or of most of the last ones where they swing. One usually is after some dose, so a real film may be impure. Growth doesn't count as self-limited where a longer dose of the precursor, or of a co-reactant with Al or Zn, was found to raise the deposit steeply, to several layers. All four functionals put every checked deposition from a halide, a carbonyl or RuO4 too far uphill, by about half of its enthalpy's mean size, so a lack of growth, or etching, may be false even where they agree. This model missed our pass mark against published processes (70% of each outcome right, and temperatures within 50 K, better than guessing their median and 75% in order). So did an earlier version, whose cases guided its changes. It ran at its own doses, on flat faces, and is fitted to no case, but wasn't built blind to any. Growth counted, self-limited or not, at any temperature that the paper tried, unless one foreign solid stayed favoured. The figures are rev-vdW-DF2's. Its new cases are too few for a pass. Of 6 processes that grew the metal, it grew it in 3, but all of those are just old cases with one more dose. In 6 that grew an oxide or a nitride, it grew no metal, but nothing else either. For 7 precursors, its temperatures of decomposition were a mean 219 K from the published ones (42% of the absolute temperature; +162 K with its sign), or 120 K (23%; +40 K) if their carbon can become graphite, against 85 K for guessing their median. Many of the published ones are only upper bounds, and one is disputed. On the old cases, which are no test of the changes, it grew the metal in 19 of the 24 that did (RPBE in 4, and rev-vdW-DF2 in 2 if every adsorbate crowds every other), and wrongly in 3 of the 11 that didn't. It was off by 78 K (16%; +58 K) in 18 lowest reported temperatures of growth, against 47 K for guessing, and by 267 K (50%; +255 K) in 8 of decomposition, or 126 K (24%; +37 K) with graphite, against 86 K. Temperatures outside 50 to 650 °C count as those ends, and without graphite 9 of the 15 precursors didn't decompose below 650 °C. Most of the processes that grew the metal burn the ligands of Ru, Rh or Ir, and none confirms the model's growth from a chloride, or of a silicide or an aluminide. The model also missed our pass mark on published processes for Co, Cu, Ni, Pt, W and four nitrides, with no silicide or aluminide among them. They were listed beforehand, but the model was then changed after runs on closely related cycles, and a few weren't calculated. In rev-vdW-DF2 it grew the metal in 13 of 15 that did (7 if every adsorbate crowds every other, and 4 in RPBE), though two of those were only a Cu precursor's own decomposition. The count stayed at 13 until more of nitrogen's steps were added, which made it 14, but that came after these results had been seen, so the gain is no test. It grew the metal in just 2 of 12 more that had been set aside as poorer tests. It grew a conducting nitride in 2 of 10 that did, and only from 450 °C. Of 28 that gave an oxide, another nitride or nothing, it wrongly grew the conductor in 11 (4 with that crowding), and nothing in 14. With O₂ or O₃ as the only co-reactant, all 12 processes of Co, Cu, Ni and W really gave oxides, but it gave the metal in 7. It was off by a mean 122 K (23% of the absolute temperature; +89 K with its sign) in 11 lowest reported temperatures of growth, most of all on the nitrides, against 79 K for guessing their median. In 11 temperatures of decomposition, many only bounds and none on Cu or Ni, it was off by 264 K (51%; +264 K), or 135 K (26%; +84 K) with graphite, against 66 K. Those figures count as 650 °C the 2 that didn't grow below that, and the 7 that didn't decompose (1 with graphite)."], "members": [{"member": "CoSi(100)", "note": "Perhaps lower in RPBE. Any metal from the precursor by itself grows at this compound face's rates, though it would soon cover the face, so such growth may be false. The precursor's carbon has no sink in the model's main runs, so any that stays shuts the face, and limits the growth by assumption. A lack of deposition by the precursor alone, or a window's upper end, is therefore no sign that it's stable. In the other limit, if its carbon can also become graphite with no barrier, which may be too easy, the precursor alone first goes on depositing at 125 °C in rev-vdW-DF2. Only bare C atoms and chains become graphite, so any other fragments can jam the face, and delay that by over 100 K.", "rev-vdW-DF2": 398.0, "r²SCAN+rVV10": 398.0, "optB88-vdW": 398.0, "RPBE": 323.0}, {"member": "CoSi₂(110)", "note": "With shared crowding, 473 K. Any metal from the precursor by itself grows at this compound face's rates, though it would soon cover the face, so such growth may be false. The precursor's carbon has no sink in the model's main runs, so any that stays shuts the face, and limits the growth by assumption. A lack of deposition by the precursor alone, or a window's upper end, is therefore no sign that it's stable. In the other limit, if its carbon can also become graphite with no barrier, which may be too easy, the precursor alone first goes on depositing at 225 °C in rev-vdW-DF2. Only bare C atoms and chains become graphite, so any other fragments can jam the face, and delay that by over 100 K.", "rev-vdW-DF2": 498.0, "r²SCAN+rVV10": 448.0, "optB88-vdW": 448.0, "RPBE": 648.0}, {"member": "CoSi₂(111)", "note": "Any metal from the precursor by itself grows at this compound face's rates, though it would soon cover the face, so such growth may be false. The precursor's carbon has no sink in the model's main runs, so any that stays shuts the face, and limits the growth by assumption. A lack of deposition by the precursor alone, or a window's upper end, is therefore no sign that it's stable. In the other limit, if its carbon can also become graphite with no barrier, which may be too easy, the precursor alone first goes on depositing at 275 °C in rev-vdW-DF2. Only bare C atoms and chains become graphite, so any other fragments can jam the face, and delay that by over 100 K.", "rev-vdW-DF2": 548.0, "r²SCAN+rVV10": 473.0, "optB88-vdW": 548.0, "RPBE": 548.0}], "agreement": {"margin": 25.0, "all methods but RPBE": {"on_each_member's_sign": {"agree": 3, "disagree": 0}, "on_each_pair's_order": {"agree": 2, "disagree": 0, "too_close_to_tell": 1}}, "all methods": {"on_each_member's_sign": {"agree": 3, "disagree": 0}, "on_each_pair's_order": {"agree": 2, "disagree": 1}}, "r²SCAN+rVV10 against rev-vdW-DF2": {"on_each_member's_sign": {"agree": 3, "disagree": 0}, "on_each_pair's_order": {"agree": 2, "disagree": 0, "too_close_to_tell": 1}, "mean_difference": -41.7, "mean_absolute_difference_as_percent_of_the_mean_size": 8.7, "mean_absolute_difference_in_changes_between_members_as_percent_of_their_mean_size": 50.0}, "optB88-vdW against rev-vdW-DF2": {"on_each_member's_sign": {"agree": 3, "disagree": 0}, "on_each_pair's_order": {"agree": 3, "disagree": 0}, "mean_difference": -16.7, "mean_absolute_difference_as_percent_of_the_mean_size": 3.5, "mean_absolute_difference_in_changes_between_members_as_percent_of_their_mean_size": 33.3}, "RPBE against rev-vdW-DF2": {"on_each_member's_sign": {"agree": 3, "disagree": 0}, "on_each_pair's_order": {"agree": 2, "disagree": 1}, "mean_difference": 25.0, "mean_absolute_difference_as_percent_of_the_mean_size": 15.6, "mean_absolute_difference_in_changes_between_members_as_percent_of_their_mean_size": 150.0}}}, {"quantity": "the width of the film's window of self-limited growth up to 400 °C, in K (25 for each temperature in it)", "methods_and_checks": ["Our own mean-field simulations of thermal ALD on one face of the film, every 25 °C from 50 to 650 °C, with rate constants from plane-wave DFT: rev-vdW-DF2's structures and vibrations, and each functional's single points. Doses are 10 Pa of the precursor for 2 s and 100 Pa of each co-reactant for 10 s. optB88-vdW is close kin to rev-vdW-DF2, and RPBE has no dispersion, which can give a molecule a false barrier to landing. The model has only the film's own surface and buries free carbon only where a quantity says so, so it can miss the decomposition that ends a real window. It assumes that by-products never return, so that an uphill cycle can run, that a dose of Si or B limits itself, and that just one layer of a compound film can react in a cycle, and mixes freely. It also assumes that H and a co-reactant's own species don't crowd the precursor's, though in DFT's layers they do. Many windows rest on that, so a note gives rev-vdW-DF2's value with shared crowding where it differs. Each cycle has its own list of steps, whose choice can change a carbon-bearing precursor's growth hundreds of times, and decide whether there is any. A full layer can jam, since a step's products need their whole size in it, which can give a false lack of growth. Growth can be very sensitive to those sizes: making one residue 7% smaller cut one cycle's a hundredfold, and giving fragments that differ only in H their own sizes, in place of one, moved some onsets by over 200 K, in several functionals alike. Growth counts as the film's where it's near its composition, the precursor doesn't go on depositing with its residues, and no one foreign solid stays favoured, with over one atom a nm² of its foreign elements on the face, through all the doses (in unlimited growth, the precursor's) of the last cycle, or of most of the last ones where they swing. One usually is after some dose, so a real film may be impure. Growth doesn't count as self-limited where a longer dose of the precursor, or of a co-reactant with Al or Zn, was found to raise the deposit steeply, to several layers. All four functionals put every checked deposition from a halide, a carbonyl or RuO4 too far uphill, by about half of its enthalpy's mean size, so a lack of growth, or etching, may be false even where they agree. This model missed our pass mark against published processes (70% of each outcome right, and temperatures within 50 K, better than guessing their median and 75% in order). So did an earlier version, whose cases guided its changes. It ran at its own doses, on flat faces, and is fitted to no case, but wasn't built blind to any. Growth counted, self-limited or not, at any temperature that the paper tried, unless one foreign solid stayed favoured. The figures are rev-vdW-DF2's. Its new cases are too few for a pass. Of 6 processes that grew the metal, it grew it in 3, but all of those are just old cases with one more dose. In 6 that grew an oxide or a nitride, it grew no metal, but nothing else either. For 7 precursors, its temperatures of decomposition were a mean 219 K from the published ones (42% of the absolute temperature; +162 K with its sign), or 120 K (23%; +40 K) if their carbon can become graphite, against 85 K for guessing their median. Many of the published ones are only upper bounds, and one is disputed. On the old cases, which are no test of the changes, it grew the metal in 19 of the 24 that did (RPBE in 4, and rev-vdW-DF2 in 2 if every adsorbate crowds every other), and wrongly in 3 of the 11 that didn't. It was off by 78 K (16%; +58 K) in 18 lowest reported temperatures of growth, against 47 K for guessing, and by 267 K (50%; +255 K) in 8 of decomposition, or 126 K (24%; +37 K) with graphite, against 86 K. Temperatures outside 50 to 650 °C count as those ends, and without graphite 9 of the 15 precursors didn't decompose below 650 °C. Most of the processes that grew the metal burn the ligands of Ru, Rh or Ir, and none confirms the model's growth from a chloride, or of a silicide or an aluminide. The model also missed our pass mark on published processes for Co, Cu, Ni, Pt, W and four nitrides, with no silicide or aluminide among them. They were listed beforehand, but the model was then changed after runs on closely related cycles, and a few weren't calculated. In rev-vdW-DF2 it grew the metal in 13 of 15 that did (7 if every adsorbate crowds every other, and 4 in RPBE), though two of those were only a Cu precursor's own decomposition. The count stayed at 13 until more of nitrogen's steps were added, which made it 14, but that came after these results had been seen, so the gain is no test. It grew the metal in just 2 of 12 more that had been set aside as poorer tests. It grew a conducting nitride in 2 of 10 that did, and only from 450 °C. Of 28 that gave an oxide, another nitride or nothing, it wrongly grew the conductor in 11 (4 with that crowding), and nothing in 14. With O₂ or O₃ as the only co-reactant, all 12 processes of Co, Cu, Ni and W really gave oxides, but it gave the metal in 7. It was off by a mean 122 K (23% of the absolute temperature; +89 K with its sign) in 11 lowest reported temperatures of growth, most of all on the nitrides, against 79 K for guessing their median. In 11 temperatures of decomposition, many only bounds and none on Cu or Ni, it was off by 264 K (51%; +264 K), or 135 K (26%; +84 K) with graphite, against 66 K. Those figures count as 650 °C the 2 that didn't grow below that, and the 7 that didn't decompose (1 with graphite)."], "members": [{"member": "CoSi(100)", "note": "Any metal from the precursor by itself grows at this compound face's rates, though it would soon cover the face, so such growth may be false. The precursor's carbon has no sink in the model's main runs, so any that stays shuts the face, and limits the growth by assumption. A lack of deposition by the precursor alone, or a window's upper end, is therefore no sign that it's stable. In the other limit, if its carbon can also become graphite with no barrier, which may be too easy, the precursor alone first goes on depositing at 125 °C in rev-vdW-DF2. Only bare C atoms and chains become graphite, so any other fragments can jam the face, and delay that by over 100 K.", "rev-vdW-DF2": 0.0, "r²SCAN+rVV10": 0.0, "optB88-vdW": 0.0, "RPBE": 0.0}, {"member": "CoSi₂(110)", "note": "Any metal from the precursor by itself grows at this compound face's rates, though it would soon cover the face, so such growth may be false. The precursor's carbon has no sink in the model's main runs, so any that stays shuts the face, and limits the growth by assumption. A lack of deposition by the precursor alone, or a window's upper end, is therefore no sign that it's stable. In the other limit, if its carbon can also become graphite with no barrier, which may be too easy, the precursor alone first goes on depositing at 225 °C in rev-vdW-DF2. Only bare C atoms and chains become graphite, so any other fragments can jam the face, and delay that by over 100 K.", "rev-vdW-DF2": 0.0, "r²SCAN+rVV10": 0.0, "optB88-vdW": 0.0, "RPBE": 0.0}, {"member": "CoSi₂(111)", "note": "Any metal from the precursor by itself grows at this compound face's rates, though it would soon cover the face, so such growth may be false. The precursor's carbon has no sink in the model's main runs, so any that stays shuts the face, and limits the growth by assumption. A lack of deposition by the precursor alone, or a window's upper end, is therefore no sign that it's stable. In the other limit, if its carbon can also become graphite with no barrier, which may be too easy, the precursor alone first goes on depositing at 275 °C in rev-vdW-DF2. Only bare C atoms and chains become graphite, so any other fragments can jam the face, and delay that by over 100 K.", "rev-vdW-DF2": 0.0, "r²SCAN+rVV10": 0.0, "optB88-vdW": 0.0, "RPBE": 0.0}], "agreement": {"margin": 25.0, "all methods but RPBE": {"on_each_member's_sign": {"agree": 0, "disagree": 0, "too_close_to_tell": 3}, "on_each_pair's_order": {"agree": 0, "disagree": 0, "too_close_to_tell": 3}}, "all methods": {"on_each_member's_sign": {"agree": 0, "disagree": 0, "too_close_to_tell": 3}, "on_each_pair's_order": {"agree": 0, "disagree": 0, "too_close_to_tell": 3}}, "r²SCAN+rVV10 against rev-vdW-DF2": {"on_each_member's_sign": {"agree": 0, "disagree": 0, "too_close_to_tell": 3}, "on_each_pair's_order": {"agree": 0, "disagree": 0, "too_close_to_tell": 3}, "mean_difference": 0.0, "mean_absolute_difference_as_percent_of_the_mean_size": null, "mean_absolute_difference_in_changes_between_members_as_percent_of_their_mean_size": null}, "optB88-vdW against rev-vdW-DF2": {"on_each_member's_sign": {"agree": 0, "disagree": 0, "too_close_to_tell": 3}, "on_each_pair's_order": {"agree": 0, "disagree": 0, "too_close_to_tell": 3}, "mean_difference": 0.0, "mean_absolute_difference_as_percent_of_the_mean_size": null, "mean_absolute_difference_in_changes_between_members_as_percent_of_their_mean_size": null}, "RPBE against rev-vdW-DF2": {"on_each_member's_sign": {"agree": 0, "disagree": 0, "too_close_to_tell": 3}, "on_each_pair's_order": {"agree": 0, "disagree": 0, "too_close_to_tell": 3}, "mean_difference": 0.0, "mean_absolute_difference_as_percent_of_the_mean_size": null, "mean_absolute_difference_in_changes_between_members_as_percent_of_their_mean_size": null}}}]}